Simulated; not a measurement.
{"material": "P2₁/m V₂O₅(001) on P6₃/mmc MoS₂(0001)", "family": "junctions of semiconductors and insulators", "design": {"substrate": "MoS2", "film": "V2O5", "fit": 1}, "method": "One abrupt interface between two stoichiometric slabs in vacuum, at 0 K, with the film strained to the substrate. Indices are on the axes of each space group's standard setting. Each crystal was relaxed beforehand in r²SCAN+rVV10 in VASP. The learned potential PET-MAD ranked its faces and endings, and with D3 chose the arrangement, and but for magnetic metals and some other magnets set the film's thinning and inner displacements and each slab's far face, which DFT holds as they are. r²SCAN+rVV10 in our DFT code (PAW, 480 eV, dipole correction) relaxed up to 6 Å on each side of the interface, and the same atoms of each slab alone, for up to three pairs of endings. The values are those of the pair with the highest work of separation less the cost of its two cuts, which is the potential's less what the bare slabs gain in DFT. Band edges are those of the unstrained bulk crystals in HSE06, plus any spin–orbit shift from r²SCAN in VASP, lined up by the atoms' potentials in each slab's middle, and followed to the interface along any field there.", "check_against_measurements": {"summary": "The valence offsets were compared with published measurements on 103 pairs, whatever face was measured, and the conduction offsets on 40, many of them derived from measured gaps. They were 0.91 and 0.93 eV off (root mean square). Half of the valence offsets were within 0.38 eV, but 19 missed by over 1 eV, and the worst by 3.9 eV. Sorted afterwards, those with a face that is said to be made neutral by a partly filled plane, or with a warning of a field, did no better than predicting no change, and those with a gap of over 6 eV were about 1.2 eV off. The work and the dipole are unchecked. About a fifth of the library was added after this comparison: most of its magnets, ordered alloys and semimetals, every crystal of over 24 atoms, and those with Pr, Nd or a noble gas.", "properties": {"valence offset": {"bar": "missed, with a mean error in a change of 0.92 eV, against a bar of 0.35 and 1.76 for predicting no change", "least_change_taken_as_resolved": "0.95 eV"}, "conduction offset": {"bar": "missed, with a mean error in a change of 0.70 eV, against a bar of 0.35 and 1.42 for predicting no change", "least_change_taken_as_resolved": "0.95 eV"}}}, "warnings": ["Nothing tests how far the two crystals would react in time, or whether this interface could be grown. Other faces, endings or oxygen contents can give very different values."], "caution": "Some of these results are doubtful; see the notes after them.", "substrate": {"formula": "MoS2", "space_group": "P6_3/mmc", "lattice_lengths_A": [3.175, 3.175, 12.402], "face": "(0001)", "cells_in_the_ending": 1, "outer_planes_before_relaxing": "S, Mo at 1.6 Å", "on_the_relaxed_bare_face": "each element's outermost atom lies at a depth of 0.0 Å for S and 1.6 Å for Mo", "hse06_gap_eV": 1.45, "r2scan_rvv10_gap_without_spin_orbit_coupling_eV": 1.01, "spin_orbit_coupling_included": true, "bare_ionisation_energy_eV": 5.73, "bare_electron_affinity_eV": 4.29}, "film": {"formula": "V2O5", "space_group": "P2_1/m", "lattice_lengths_A": [6.248, 3.549, 6.996], "face": "(001)", "cells_in_the_ending": 1, "outer_planes_before_relaxing": "O, VO at 1.5 Å, O₂ at 2.2 Å, V at 2.8 Å", "on_the_relaxed_bare_face": "each element's outermost atom lies at a depth of 0.0 Å for O and 1.5 Å for V", "note": "The lattice lengths are the unstrained crystal's, and the bare levels the strained film's.", "hse06_gap_eV": 2.83, "r2scan_rvv10_gap_without_spin_orbit_coupling_eV": 1.75, "spin_orbit_coupling_included": false, "bare_ionisation_energy_eV": 9.75, "bare_electron_affinity_eV": 6.91}, "fit": "3 cells of V₂O₅(001) on 8 of MoS₂(0001), with [100] along [11-20], in 69.8 Å² and 222 atoms; the film is strained by +3.3% and +1.6% in the plane and −2.0% along its normal", "values": {"valence_offset_eV": -2.29, "conduction_offset_eV": -0.9, "work_of_separation_J_per_m2": 0.21, "shortest_distance_across_A": 2.83, "interface_dipole_eV": 1.72, "alignment": "staggered (type II), with the lower conduction edge in V₂O₅ and the higher valence edge in MoS₂"}, "standard_errors": {"valence_offset_eV": 0.2, "conduction_offset_eV": 0.2, "interface_dipole_eV": 0.2}, "definitions": {"valence_offset_eV": "The film's valence edge less the substrate's.", "conduction_offset_eV": "The film's conduction edge less the substrate's.", "work_of_separation_J_per_m2": "The energy to part the interface into two relaxed slabs, with the film still strained.", "shortest_distance_across_A": "The shortest distance between an atom of the substrate and one of the film.", "interface_dipole_eV": "How far joining raises the film's levels against the substrate's, from where a common vacuum level puts them.", "standard_errors": "Rough allowances for tied endings, a field in a slab, charge in r²SCAN's bands or a semimetal's gap on the k-mesh. They aren't statistical, and leave out the method's own error."}, "search": ["the learned potential PET-MAD, with D3's dispersion, relaxed 32 placings, and has a work of separation of 0.36 J/m² for this one", "MoS₂ ends, before relaxing and in one cell of its face, in S, Mo at 1.6 Å", "V₂O₅ ends, before relaxing and in one cell of its face, in O, VO at 1.5 Å, O₂ at 2.2 Å, V at 2.8 Å"], "other_endings": [], "bonding": "shortest distance across 2.83 Å (O–S, the film's atom first); contacts within 1.17 times their covalent radii and 0.7 Å of both atoms' shortest: none", "structure": {"cell_A": [[6.35, 0.0, 0.0], [0.0, 10.998, 0.0], [0.0, 0.0, 60.48]], "symbols": "S Mo S S Mo S S Mo S S Mo S S Mo S S Mo S S Mo S S Mo S S Mo S S Mo S S Mo S S Mo S S Mo S S Mo S S Mo S S Mo S S Mo S S Mo S S Mo S S Mo S S Mo S S Mo S S Mo S S Mo S S Mo S S Mo S S Mo S S Mo S S Mo S S Mo S S Mo S S Mo S O O V O O V O O V O O V O O O O V O O V O O V O O V O O O O V O O V O O V O O V O O O O V O O V O O V O O V O O O O V O O V O O V O O V O O O O V O O V O O V O O V O O O O V O O V O O V O O V O O O O V O O V O O V O O V O O O O V O O V O O V O O V O O", "substrate_atoms": 96, "positions_from_the_learned_potential_A": [[1.59, 0.92, 7.91], [6.35, 1.83, 9.46], [1.59, 0.92, 11.02], [-0.0, 1.83, 14.07], [1.59, 0.92, 15.62], [-0.0, 1.83, 17.18], [1.59, 0.92, 20.27], [-0.0, 1.83, 21.83], [1.59, 0.92, 23.38], [0.0, 1.82, 26.42], [1.59, 0.92, 27.98], [0.0, 1.85, 29.54], [4.76, 0.92, 7.91], [3.17, 1.83, 9.46], [4.76, 0.92, 11.02], [3.17, 1.83, 14.07], [4.76, 0.92, 15.62], [3.17, 1.83, 17.18], [4.76, 0.92, 20.27], [3.17, 1.83, 21.83], [4.76, 0.92, 23.38], [3.18, 1.82, 26.41], [4.76, 0.92, 27.98], [3.17, 1.87, 29.51], [3.17, 3.67, 7.91], [1.59, 4.58, 9.46], [3.17, 3.67, 11.02], [1.59, 4.58, 14.07], [3.17, 3.67, 15.62], [1.59, 4.58, 17.18], [3.17, 3.67, 20.27], [1.59, 4.58, 21.83], [3.17, 3.67, 23.38], [1.58, 4.59, 26.39], [3.18, 3.68, 27.95], [1.58, 4.58, 29.51], [1.59, 6.42, 7.91], [6.35, 7.33, 9.46], [1.59, 6.42, 11.02], [-0.0, 7.33, 14.07], [1.59, 6.42, 15.62], [-0.0, 7.33, 17.18], [1.59, 6.42, 20.27], [-0.0, 7.33, 21.83], [1.59, 6.42, 23.38], [0.0, 7.35, 26.41], [1.58, 6.41, 27.96], [0.0, 7.33, 29.53], [6.35, 3.67, 7.91], [4.76, 4.58, 9.46], [6.35, 3.67, 11.02], [4.76, 4.58, 14.07], [6.35, 3.67, 15.62], [4.76, 4.58, 17.18], [6.35, 3.67, 20.27], [4.76, 4.58, 21.83], [6.35, 3.67, 23.38], [4.77, 4.58, 26.39], [6.35, 3.67, 27.95], [4.77, 4.58, 29.51], [4.76, 6.42, 7.91], [3.17, 7.33, 9.46], [4.76, 6.42, 11.02], [3.17, 7.33, 14.07], [4.76, 6.42, 15.62], [3.17, 7.33, 17.18], [4.76, 6.42, 20.27], [3.17, 7.33, 21.83], [4.76, 6.42, 23.38], [3.18, 7.34, 26.41], [4.77, 6.41, 27.96], [3.17, 7.3, 29.5], [3.17, 9.17, 7.91], [1.59, 10.08, 9.46], [3.17, 9.17, 11.02], [1.59, 10.08, 14.07], [3.17, 9.16, 15.62], [1.59, 10.08, 17.18], [3.17, 9.16, 20.27], [1.59, 10.08, 21.83], [3.17, 9.16, 23.38], [1.58, 10.08, 26.44], [3.18, 9.16, 27.99], [1.59, 10.08, 29.55], [6.35, 9.17, 7.91], [4.76, 10.08, 9.46], [6.35, 9.17, 11.02], [4.76, 10.08, 14.07], [-0.0, 9.16, 15.62], [4.76, 10.08, 17.18], [-0.0, 9.16, 20.27], [4.76, 10.08, 21.83], [-0.0, 9.16, 23.38], [4.76, 10.08, 26.44], [6.35, 9.17, 27.99], [4.76, 10.08, 29.55], [0.71, 2.74, 52.57], [4.84, 2.73, 51.2], [0.3, 2.74, 51.07], [0.36, 0.91, 50.49], [2.28, 2.75, 50.38], [3.79, 2.77, 49.8], [4.09, 0.9, 49.42], [6.09, 2.75, 48.87], [0.04, 0.86, 48.51], [1.56, 0.9, 47.95], [3.47, 2.73, 47.81], [3.53, 0.85, 47.23], [5.33, 0.92, 47.1], [0.77, 2.83, 45.74], [3.13, 0.81, 45.72], [4.93, 2.72, 44.36], [0.39, 2.77, 44.22], [0.44, 0.9, 43.64], [2.37, 2.66, 43.55], [3.87, 2.81, 42.95], [4.17, 0.9, 42.56], [6.13, 2.74, 42.04], [0.08, 0.84, 41.66], [1.58, 0.98, 41.06], [3.51, 2.74, 40.97], [3.56, 0.87, 40.39], [5.36, 0.92, 40.25], [0.81, 2.83, 38.89], [3.17, 0.81, 38.86], [4.96, 2.75, 37.5], [0.42, 2.8, 37.38], [0.47, 0.93, 36.8], [2.38, 2.74, 36.66], [3.9, 2.73, 36.11], [4.21, 0.91, 35.73], [6.21, 2.76, 35.16], [0.17, 0.85, 34.83], [1.68, 0.89, 34.27], [3.6, 2.74, 34.11], [3.69, 0.9, 33.58], [5.47, 0.91, 33.38], [3.2, 0.77, 32.09], [0.71, 6.41, 52.57], [4.84, 6.4, 51.2], [0.3, 6.4, 51.07], [0.36, 4.58, 50.49], [2.28, 6.41, 50.38], [3.79, 6.44, 49.8], [4.09, 4.56, 49.42], [6.09, 6.41, 48.87], [0.04, 4.52, 48.51], [1.56, 4.56, 47.95], [3.47, 6.39, 47.81], [3.53, 4.52, 47.23], [5.33, 4.58, 47.1], [0.77, 6.5, 45.74], [3.13, 4.48, 45.72], [4.93, 6.39, 44.36], [0.39, 6.44, 44.22], [0.44, 4.56, 43.64], [2.37, 6.33, 43.55], [3.87, 6.48, 42.95], [4.17, 4.57, 42.56], [6.13, 6.4, 42.04], [0.08, 4.5, 41.66], [1.58, 4.64, 41.06], [3.51, 6.41, 40.97], [3.56, 4.53, 40.39], [5.36, 4.58, 40.25], [0.81, 6.5, 38.89], [3.17, 4.48, 38.86], [4.96, 6.4, 37.5], [0.42, 6.45, 37.38], [0.47, 4.59, 36.79], [2.38, 6.4, 36.66], [3.9, 6.39, 36.11], [4.21, 4.58, 35.71], [6.21, 6.42, 35.16], [0.16, 4.51, 34.82], [1.67, 4.55, 34.24], [3.6, 6.41, 34.11], [3.68, 4.58, 33.56], [5.46, 4.59, 33.37], [3.21, 4.59, 32.05], [0.71, 10.07, 52.57], [4.84, 10.07, 51.2], [0.3, 10.07, 51.07], [0.36, 8.24, 50.49], [2.28, 10.08, 50.38], [3.79, 10.1, 49.8], [4.09, 8.23, 49.42], [6.09, 10.08, 48.87], [0.04, 8.19, 48.51], [1.56, 8.23, 47.95], [3.47, 10.06, 47.81], [3.53, 8.18, 47.23], [5.33, 8.25, 47.1], [0.77, 10.16, 45.74], [3.13, 8.15, 45.72], [4.93, 10.06, 44.36], [0.39, 10.11, 44.22], [0.44, 8.23, 43.64], [2.37, 9.99, 43.55], [3.87, 10.14, 42.95], [4.17, 8.24, 42.56], [6.13, 10.07, 42.04], [0.08, 8.17, 41.66], [1.58, 8.31, 41.06], [3.51, 10.08, 40.97], [3.56, 8.2, 40.39], [5.36, 8.25, 40.25], [0.81, 10.16, 38.89], [3.17, 8.15, 38.86], [4.97, 10.08, 37.51], [0.43, 10.13, 37.38], [0.47, 8.26, 36.8], [2.38, 10.07, 36.69], [3.9, 10.06, 36.13], [4.21, 8.24, 35.73], [6.22, 10.09, 35.17], [0.17, 8.18, 34.84], [1.68, 8.22, 34.27], [3.61, 10.08, 34.17], [3.69, 8.26, 33.58], [5.46, 8.26, 33.39], [3.2, 8.38, 32.09]], "relaxed_positions_A": [[1.59, 0.92, 7.91], [6.35, 1.83, 9.46], [1.59, 0.92, 11.02], [0.0, 1.83, 14.07], [1.59, 0.92, 15.62], [0.0, 1.83, 17.18], [1.59, 0.92, 20.27], [0.0, 1.83, 21.83], [1.59, 0.92, 23.38], [0.0, 1.82, 26.42], [1.59, 0.92, 27.98], [0.0, 1.84, 29.53], [4.76, 0.92, 7.91], [3.17, 1.83, 9.46], [4.76, 0.92, 11.02], [3.17, 1.83, 14.07], [4.76, 0.92, 15.62], [3.17, 1.83, 17.18], [4.76, 0.92, 20.27], [3.17, 1.83, 21.83], [4.76, 0.92, 23.38], [3.18, 1.83, 26.42], [4.76, 0.92, 27.98], [3.18, 1.87, 29.51], [3.17, 3.67, 7.91], [1.59, 4.58, 9.46], [3.17, 3.67, 11.02], [1.59, 4.58, 14.07], [3.17, 3.67, 15.62], [1.59, 4.58, 17.18], [3.17, 3.67, 20.27], [1.59, 4.58, 21.83], [3.17, 3.67, 23.38], [1.58, 4.58, 26.4], [3.17, 3.68, 27.95], [1.58, 4.58, 29.5], [1.59, 6.42, 7.91], [6.35, 7.33, 9.46], [1.59, 6.42, 11.02], [0.0, 7.33, 14.07], [1.59, 6.42, 15.62], [0.0, 7.33, 17.18], [1.59, 6.42, 20.27], [0.0, 7.33, 21.83], [1.59, 6.42, 23.38], [0.0, 7.35, 26.41], [1.58, 6.41, 27.95], [0.0, 7.32, 29.52], [6.35, 3.67, 7.91], [4.76, 4.58, 9.46], [6.35, 3.67, 11.02], [4.76, 4.58, 14.07], [6.35, 3.67, 15.62], [4.76, 4.58, 17.18], [6.35, 3.67, 20.27], [4.76, 4.58, 21.83], [6.35, 3.67, 23.38], [4.77, 4.58, 26.4], [6.35, 3.66, 27.95], [4.77, 4.58, 29.5], [4.76, 6.42, 7.91], [3.17, 7.33, 9.46], [4.76, 6.42, 11.02], [3.17, 7.33, 14.07], [4.76, 6.42, 15.62], [3.17, 7.33, 17.18], [4.76, 6.42, 20.27], [3.17, 7.33, 21.83], [4.76, 6.42, 23.38], [3.18, 7.34, 26.41], [4.77, 6.41, 27.95], [3.18, 7.3, 29.5], [3.17, 9.17, 7.91], [1.59, 10.08, 9.46], [3.17, 9.17, 11.02], [1.59, 10.08, 14.07], [3.17, 9.16, 15.62], [1.59, 10.08, 17.18], [3.17, 9.16, 20.27], [1.59, 10.08, 21.83], [3.17, 9.16, 23.38], [1.59, 10.08, 26.43], [3.18, 9.16, 27.98], [1.59, 10.08, 29.54], [6.35, 9.17, 7.91], [4.76, 10.08, 9.46], [6.35, 9.17, 11.02], [4.76, 10.08, 14.07], [0.0, 9.16, 15.62], [4.76, 10.08, 17.18], [0.0, 9.16, 20.27], [4.76, 10.08, 21.83], [0.0, 9.16, 23.38], [4.76, 10.08, 26.43], [6.35, 9.17, 27.98], [4.76, 10.08, 29.54], [0.74, 2.73, 52.6], [4.87, 2.72, 51.23], [0.33, 2.72, 51.1], [0.39, 0.9, 50.52], [2.31, 2.74, 50.41], [3.82, 2.76, 49.83], [4.12, 0.88, 49.45], [6.12, 2.73, 48.89], [0.07, 0.84, 48.53], [1.59, 0.89, 47.97], [3.5, 2.71, 47.84], [3.56, 0.84, 47.26], [5.36, 0.9, 47.13], [0.8, 2.82, 45.77], [3.16, 0.8, 45.75], [4.96, 2.71, 44.39], [0.42, 2.76, 44.24], [0.47, 0.88, 43.66], [2.4, 2.65, 43.57], [3.9, 2.8, 42.98], [4.2, 0.89, 42.59], [6.16, 2.72, 42.07], [0.11, 0.82, 41.69], [1.61, 0.96, 41.09], [3.54, 2.73, 41.0], [3.59, 0.85, 40.42], [5.39, 0.9, 40.28], [0.84, 2.82, 38.92], [3.2, 0.8, 38.89], [4.97, 2.75, 37.54], [0.45, 2.79, 37.41], [0.48, 0.93, 36.84], [2.4, 2.74, 36.7], [3.93, 2.73, 36.14], [4.23, 0.91, 35.74], [6.18, 2.75, 35.22], [0.14, 0.85, 34.85], [1.66, 0.9, 34.3], [3.59, 2.74, 34.14], [3.65, 0.9, 33.61], [5.46, 0.92, 33.42], [3.17, 0.79, 32.12], [0.74, 6.39, 52.6], [4.87, 6.39, 51.23], [0.33, 6.39, 51.1], [0.39, 4.56, 50.52], [2.31, 6.4, 50.41], [3.82, 6.42, 49.83], [4.12, 4.55, 49.45], [6.12, 6.4, 48.89], [0.07, 4.51, 48.53], [1.59, 4.55, 47.97], [3.5, 6.38, 47.84], [3.56, 4.5, 47.26], [5.36, 4.57, 47.13], [0.8, 6.48, 45.77], [3.16, 4.47, 45.75], [4.96, 6.38, 44.39], [0.42, 6.43, 44.24], [0.47, 4.55, 43.66], [2.4, 6.31, 43.57], [3.9, 6.46, 42.98], [4.2, 4.56, 42.59], [6.16, 6.39, 42.07], [0.11, 4.49, 41.69], [1.61, 4.63, 41.09], [3.54, 6.4, 41.0], [3.59, 4.52, 40.42], [5.39, 4.57, 40.28], [0.84, 6.48, 38.92], [3.2, 4.47, 38.89], [4.97, 6.4, 37.54], [0.45, 6.45, 37.41], [0.48, 4.59, 36.83], [2.4, 6.4, 36.7], [3.93, 6.39, 36.14], [4.24, 4.58, 35.73], [6.18, 6.42, 35.22], [0.14, 4.52, 34.84], [1.66, 4.56, 34.27], [3.59, 6.42, 34.14], [3.65, 4.58, 33.59], [5.46, 4.59, 33.41], [3.2, 4.58, 32.08], [0.74, 10.06, 52.6], [4.87, 10.05, 51.23], [0.33, 10.06, 51.1], [0.39, 8.23, 50.52], [2.31, 10.07, 50.41], [3.82, 10.09, 49.83], [4.12, 8.22, 49.45], [6.12, 10.07, 48.89], [0.07, 8.17, 48.53], [1.59, 8.22, 47.97], [3.5, 10.04, 47.84], [3.56, 8.17, 47.26], [5.36, 8.24, 47.13], [0.8, 10.15, 45.77], [3.16, 8.13, 45.75], [4.96, 10.04, 44.39], [0.42, 10.09, 44.24], [0.47, 8.21, 43.66], [2.4, 9.98, 43.57], [3.9, 10.13, 42.98], [4.2, 8.22, 42.59], [6.16, 10.06, 42.07], [0.11, 8.16, 41.69], [1.61, 8.3, 41.09], [3.54, 10.06, 41.0], [3.59, 8.19, 40.42], [5.39, 8.24, 40.28], [0.84, 10.15, 38.92], [3.2, 8.13, 38.89], [4.98, 10.07, 37.55], [0.46, 10.12, 37.41], [0.48, 8.25, 36.84], [2.39, 10.07, 36.72], [3.92, 10.06, 36.17], [4.23, 8.24, 35.74], [6.19, 10.09, 35.23], [0.14, 8.19, 34.85], [1.66, 8.23, 34.3], [3.6, 10.08, 34.19], [3.66, 8.26, 33.61], [5.46, 8.26, 33.42], [3.17, 8.37, 32.12]], "largest_force_eV_per_A": 0.027}, "notes_on_the_results": {"warnings": ["In r²SCAN's narrower gaps the two crystals' bands overlap, so charge that passes between them may make the offsets too small."]}, "run_times": ["structure search with the learned potential PET-MAD and D3 (222 atoms): 390 s on 16 vCPUs (Intel Xeon).", "r²SCAN+rVV10 potentials and edges of a bulk crystal in our DFT code, 2 runs (6 to 14 atoms): 5 to 6 s each on 16 vCPUs (AMD EPYC, Intel Xeon).", "HSE06 band edges of a bulk crystal in our DFT code, 2 runs (6 to 14 atoms): 6 to 11 s each on 16 vCPUs (AMD EPYC).", "r²SCAN+rVV10 relaxation of a slab in our DFT code, 3 runs (96 to 222 atoms): 45 to 769 s each on 16 vCPUs (AMD EPYC).", "r²SCAN+rVV10 single point of a slab in our DFT code, 3 runs (96 to 222 atoms): 35 to 243 s each on 16 vCPUs (AMD EPYC, Intel Xeon)."]}